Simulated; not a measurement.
{"formula": "Y2Mg3Au9", "space_group": "C222", "property": "Bader charges", "method": {"name": "r²SCAN, with Bader's analysis of the density", "program": "our DFT code", "known_error": "In our tests on over 100 crystals, our DFT code's and VASP's mean charges of an element differed by 0.01 e in the median, and by about 0.3 e at most, in perchlorates, where our DFT code's match a calculation with all the electrons."}, "notes": ["Sites are numbered by element in the order of the structure's list, and are given only where an element's atoms differ by 0.05 e or more.", "A Bader charge is not an oxidation state: in a salt it's usually smaller, and in an alloy it also counts how the atoms share the space.", "Our own script averages the atoms' charges, and gives any maximum of the density on a bond between two like atoms of a non-metal or metalloid to those atoms.", "Electrons between the atoms, as in an electride, count as an atom's unless the density has a maximum there.", "The values leave out spin–orbit coupling."], "structure": {"cell": {"a": 5.432, "b": 9.922, "c": 9.939}, "sites": [["Y", "4k", 0.25, 0.25, 0.7448], ["Mg", "2a", 0, 0, 0], ["Mg", "2b", 0, 0.5, 0], ["Mg", "2c", 0.5, 0, 0.5], ["Au", "2d", 0, 0, 0.5], ["Au", "4k", 0.25, 0.25, 0.0448], ["Au", "4k", 0.25, 0.25, 0.4437], ["Au", "8l", 0.2486, 0.4499, 0.244]], "relaxed_in": "r²SCAN", "starting_structure": "a guess, made by putting other elements into a known structure and scaling its cell"}, "values": {"mean_charges_e": {"Y": 1.88, "Mg": 1.6, "Au": -0.95}, "charges_of_unlike_sites_e": {"Au1": -0.52, "Au2": -1.17, "Au3": -0.81, "Au4": -1.02}, "mean_basin_volumes_Å3": {"Y": 15.3, "Mg": 5.7, "Au": 24.4}}, "ground_state": {"method": "r²SCAN", "program": "our DFT code", "energy_above_hull_meV_per_atom": 20, "magnetic_order": "none"}, "run_times": {"this_property": ["Our DFT code, r²SCAN single point with Bader charges (14 atoms, 320 k-points): 38 s on 16 vCPUs (Intel Xeon)."]}}